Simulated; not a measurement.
{"property": "segregation of a dopant, solute or vacancy to a planar fault", "host": "SiC", "host_structure": "zinc-blende", "fault": "antiphase boundary on (1 1 0)", "guest": "As on a site of Si, at a charge of +1", "series": ["Guests on sites of Si at the antiphase boundary on (1 1 0) in zinc-blende SiC"], "definition": "A segregation energy is that of the cell with the guest at a site, less that with it at the reference, 8.5 Å from the fault's middle. A negative one means that the fault binds the guest. The two elements change places across the boundary, so that as built like atoms bond, as many of each. As the clean fault relaxed, its two sides moved 0.4 Å sideways from the ideal structure's. The cell has a uniform background of opposite charge, and no free carriers. The record is for this charge alone, which needn't be the stable one.", "method": "r²SCAN, with plane waves and PAW, in a fixed periodic cell of 352 sites, in which the faults lie 17 Å apart and the guest 10.7 Å from its images. The learned potential PET-MAD, which knows no charge, relaxed 23 starts, with the guest or its neighbours pushed off each site. r²SCAN relaxed every atom, from each ideal site, shaken and without symmetry. The plane waves faded out smoothly about a cutoff of 390 eV, with Gaussian smearing of 0.01 eV, and energies are taken to zero width. The k-mesh was 2×2×1, shifted off Γ. The DFT code's search for lower electronic states ran on each final structure, and included magnetic ones. HSE06 and PBEsol repeated the main sites as single points on r²SCAN's structures, at 390 and 390 eV. The structures were scaled by 1.000 for PBEsol, which brings the pure host to that functional's own volume. There is no spin–orbit coupling, and no vibration or temperature. Neighbours are listed out to 2.30 Å, or to 1.22 times the nearest one's distance if that is more.", "known_errors": "No segregation energy has been checked against a measurement. Wider or longer cells moved ten guests' energies by 0.003 eV (3%) on average, and at most by 0.019. A search with about three times the starts, and harder shakes, changed one of 32 cases drawn at random by over 0.01 eV: an interstitial H, by 0.08. None of those guests had a lone pair.", "segregation_energy_on_the_site_nearest_the_fault's_middle_eV": {"r2SCAN": -0.988, "HSE06": -0.937, "PBEsol": -0.915}, "agreement": "The methods agree on the sign. They span 0.073, or 8% of their mean size.", "sites": [{"height_ang": -0.87, "segregation_energy_eV": {"r2SCAN": -0.988, "HSE06": -0.937, "PBEsol": -0.915}, "r2SCAN": {"without_the_guest": {"neighbours_ang": "1 C at 1.869, 2 C at 1.894, 1 Si at 2.290"}, "neighbours_ang": "1 C at 1.916, 2 C at 1.954, 1 Si at 2.333", "move_off_the_site_ang": 0.05, "gap_on_a_mesh_that_misses_the_band_edges_eV": 0.98}}, {"height_ang": -2.32, "segregation_energy_eV": {"r2SCAN": -0.108, "HSE06": -0.093, "PBEsol": -0.103}, "r2SCAN": {"without_the_guest": {"neighbours_ang": "2 C at 1.884, 1 C at 1.900, 1 C at 1.925"}, "neighbours_ang": "2 C at 1.929, 1 C at 1.943, 1 C at 1.993", "move_off_the_site_ang": 0.01, "gap_on_a_mesh_that_misses_the_band_edges_eV": 0.97}}, {"height_ang": -3.91, "segregation_energy_eV": {"r2SCAN": -0.018}, "r2SCAN": {"without_the_guest": {"neighbours_ang": "1 C at 1.866, 1 C at 1.881, 2 C at 1.886"}, "neighbours_ang": "1 C at 1.910, 1 C at 1.920, 2 C at 1.927", "move_off_the_site_ang": 0.01, "gap_on_a_mesh_that_misses_the_band_edges_eV": 1.01}}, {"height_ang": -5.43, "segregation_energy_eV": {"r2SCAN": 0.0}, "r2SCAN": {"without_the_guest": {"neighbours_ang": "2 C at 1.886, 1 C at 1.891, 1 C at 1.899"}, "neighbours_ang": "2 C at 1.927, 1 C at 1.932, 1 C at 1.940", "move_off_the_site_ang": 0.0, "gap_on_a_mesh_that_misses_the_band_edges_eV": 1.02}}, {"height_ang": -6.98, "segregation_energy_eV": {"r2SCAN": -0.002}, "r2SCAN": {"without_the_guest": {"neighbours_ang": "2 C at 1.882, 2 C at 1.887"}, "neighbours_ang": "2 C at 1.923, 2 C at 1.928", "move_off_the_site_ang": 0.0, "gap_on_a_mesh_that_misses_the_band_edges_eV": 1.05}}, {"height_ang": 8.52, "role": "the reference", "stands_at_eV": 0.0, "r2SCAN": {"without_the_guest": {"neighbours_ang": "4 C at 1.888"}, "neighbours_ang": "4 C at 1.929", "move_off_the_site_ang": 0.0, "gap_on_a_mesh_that_misses_the_band_edges_eV": 1.1}}], "clean_fault_r2SCAN": {"energy_mJ_per_m2": 2265, "expansion_along_the_normal_ang": 0.091, "volume_for_each_site_ang3": 10.39}, "perfect_crystal_r2SCAN": {"space_group": "F-43m (216)", "unstrained_cell_to_which_the_indices_refer": {"a_ang": 4.356, "b_ang": 4.356, "c_ang": 4.356, "alpha": 90.0, "beta": 90.0, "gamma": 90.0}, "bulk_modulus_at_fixed_shape_and_sites_GPa": 227, "unstrained_gap_eV": 1.72}, "structures_r2SCAN": {"about": "The atoms are those nearest the guest, in Å from it, with z along the fault's normal.", "cell_ang": [[6.161, -8.713, 0.0], [6.161, 8.713, 0.0], [0.0, 0.0, 34.066]], "at_a_height_of_-0.87_ang": ["As 0.000 0.000 0.000", "C 0.000 -1.074 -1.586", "C -1.575 1.152 0.109", "C 1.574 1.153 0.108", "Si 0.000 -1.503 1.784", "C -1.542 1.820 1.582", "C 1.542 1.820 1.582", "Si 1.562 -2.151 -1.497", "Si -1.562 -2.151 -1.497", "Si 0.000 0.053 -3.097", "Si 3.108 0.022 -0.034", "Si -3.109 0.022 -0.034", "Si -1.543 2.242 -1.506", "Si 1.542 2.242 -1.506", "C 0.000 -0.362 3.228", "C -1.542 -2.534 1.573", "C 1.541 -2.535 1.573", "Si 0.000 2.923 1.715"], "at_the_reference": ["As 0.000 0.000 0.000", "C 1.573 -1.114 0.000", "C -1.573 -1.114 0.000", "C 0.000 1.113 -1.578", "C 0.000 1.113 1.578", "Si 1.545 -2.196 -1.564", "Si -1.545 -2.196 -1.564", "Si 1.545 -2.196 1.564", "Si -1.545 -2.196 1.564", "Si 1.564 2.199 1.545", "Si 3.109 0.013 0.000", "Si -3.109 0.013 0.000", "Si -1.564 2.199 1.545", "Si 1.564 2.199 -1.545", "Si -1.564 2.199 -1.545", "Si 0.000 -0.015 -3.123", "Si 0.000 -0.015 3.123"]}, "run_times": ["r²SCAN relaxation of the perfect crystal, in the DFT code (2 atoms): 8 s on 8 vCPUs (AMD EPYC).", "a search of a boundary's structures on the learned potential PET-MAD (44 atoms): 53 s on 16 vCPUs (Intel Xeon).", "r²SCAN relaxation of a fault, with single points of it and of the perfect crystal, in the DFT code (44 atoms): 201 s on 16 vCPUs (AMD EPYC).", "a search of a guest's sites and forms on the learned potential PET-MAD (352 atoms): 152 s on 16 vCPUs (Intel Xeon).", "r²SCAN runs of the wide cell without a guest, in the DFT code, 2 runs (352 atoms): 29 to 88 s each on 16 vCPUs (AMD EPYC, AMD EPYC 9755).", "r²SCAN relaxation and single point of a guest at one site, in the DFT code, 6 runs (352 atoms): 407 to 1,463 s each on 16 vCPUs (Intel Xeon, Intel Xeon 6975P-C).", "HSE06 single points on r²SCAN's structures, in the DFT code (352 atoms): 65 s on one H100.", "PBEsol search for the perfect crystal's volume, in the DFT code (2 atoms): 3 s on 8 vCPUs (AMD EPYC).", "PBEsol single points on r²SCAN's structures, in the DFT code, 3 runs (352 atoms): 305 to 487 s each on 16 vCPUs (Intel Xeon 6975P-C, Intel Xeon Platinum 8488C)."]}